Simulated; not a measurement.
{"series": "Adsorption of WF6 on hydroxylated (0001) faces of semiconductors", "what_changes": "the compound", "about": "These values are gathered from the members' own records, and the series may have further members that aren't given here. A pair of members is compared in the methods that have both. The methods disagree on it if two put it in opposite orders, each by more than any stated margin, and it's otherwise too close to tell if one is within that margin. Signs are counted likewise. A percentage is null where the mean size is within the margin. Agreement between methods doesn't show that they're right.", "quantities": [{"quantity": "adsorption energy, in eV", "methods_and_checks": ["Plane-wave PAW DFT, with one adsorbate in a periodic slab's cell. A learned potential proposed the poses, r²SCAN+rVV10 relaxed the best, and the other functionals took its lowest structure, which they relaxed again on metals and left as it was elsewhere, so another form may be lower in them. Each value is for the lowest structure found in which the adsorbate stays whole, counted from the clean slab and the free adsorbate, and is negative for binding. A member that reacted in every start, or in effect in its lowest structure, is missing. Reactions weren't searched for and no barrier was calculated, so a member with no remark on a lower product may be only metastable too. Members can also differ in their cell, as each one's coverage shows, and unlike surfaces in their slab's thickness and in how fully they're ended."], "members": [{"member": "4H-SiC(0001), with one OH on each top Si atom", "note": "1.0 per nm²; no bond to the surface; its class is unchecked against measurements", "r²SCAN+rVV10": -0.31, "rev-vdW-DF2": -0.21, "RPBE-D3": -0.28, "HSE06-D3": -0.33, "ωB97M-V": -0.3}, {"member": "AlN(0001), with OH on three in four of the top Al atoms and H₂O on the rest", "note": "1.0 per nm²; W bonded to the surface's O at 1.83 Å, hydrogen-bonded, with 1 O–H bond of the slab opened; counted from a metastable form of the clean slab; its class is unchecked against measurements", "r²SCAN+rVV10": -1.81, "rev-vdW-DF2": -1.46, "RPBE-D3": -0.98, "HSE06-D3": -1.78, "ωB97M-V": -1.66}, {"member": "GaN(0001), with OH on three in four of the top Ga atoms and H₂O on the rest", "note": "1.0 per nm²; W bonded to the surface's O at 1.81 Å, hydrogen-bonded, with 1 O–H bond of the slab opened; counted from a metastable form of the clean slab; its class is unchecked against measurements", "r²SCAN+rVV10": -1.72, "rev-vdW-DF2": -1.33, "RPBE-D3": -0.88, "HSE06-D3": -1.71, "ωB97M-V": -1.61}, {"member": "hydroxylated wurtzite ZnO(0001), with 5.6 bridging OH per nm²", "note": "0.9 per nm²; W bonded to the surface's O at 1.76 Å, hydrogen-bonded, with 5 Zn–O and 1 O–H bonds of the slab opened; its class is unchecked against measurements", "r²SCAN+rVV10": -3.14, "rev-vdW-DF2": -2.66, "RPBE-D3": -2.56, "HSE06-D3": -3.28, "ωB97M-V": -3.18}], "agreement": {"margin": 0.05, "all methods": {"on_each_member's_sign": {"agree": 4, "disagree": 0}, "on_each_pair's_order": {"agree": 5, "disagree": 0, "too_close_to_tell": 1}}, "rev-vdW-DF2 against r²SCAN+rVV10": {"on_each_member's_sign": {"agree": 4, "disagree": 0}, "on_each_pair's_order": {"agree": 6, "disagree": 0}, "mean_difference": 0.33, "mean_absolute_difference_as_percent_of_the_mean_size": 18.9, "mean_absolute_difference_in_changes_between_members_as_percent_of_their_mean_size": 13.8}, "RPBE-D3 against r²SCAN+rVV10": {"on_each_member's_sign": {"agree": 4, "disagree": 0}, "on_each_pair's_order": {"agree": 6, "disagree": 0}, "mean_difference": 0.57, "mean_absolute_difference_as_percent_of_the_mean_size": 32.7, "mean_absolute_difference_in_changes_between_members_as_percent_of_their_mean_size": 31.2}, "HSE06-D3 against r²SCAN+rVV10": {"on_each_member's_sign": {"agree": 4, "disagree": 0}, "on_each_pair's_order": {"agree": 6, "disagree": 0}, "mean_difference": -0.03, "mean_absolute_difference_as_percent_of_the_mean_size": 2.9, "mean_absolute_difference_in_changes_between_members_as_percent_of_their_mean_size": 6.3}, "ωB97M-V against r²SCAN+rVV10": {"on_each_member's_sign": {"agree": 4, "disagree": 0}, "on_each_pair's_order": {"agree": 5, "disagree": 0, "too_close_to_tell": 1}, "mean_difference": 0.0575, "mean_absolute_difference_as_percent_of_the_mean_size": 4.4, "mean_absolute_difference_in_changes_between_members_as_percent_of_their_mean_size": 7.8}}}]}